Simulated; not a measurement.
{"material": "Pnma PtSi(101) on P6₃/mmc Mg₃BN₃(10-10)", "family": "metals on semiconductors and insulators", "design": {"substrate": "Mg3BN3", "film": "PtSi", "fit": 1}, "method": "One abrupt interface between two stoichiometric slabs in vacuum, at 0 K, with the film strained to the substrate. Indices are on the axes of each space group's standard setting. Each crystal was relaxed beforehand in r²SCAN+rVV10 in VASP. The learned potential PET-MAD ranked its faces and endings, and with D3 chose the arrangement, and but for magnetic metals and some other magnets set the film's thinning and inner displacements and each slab's far face, which DFT holds as they are. r²SCAN+rVV10 in our DFT code (PAW, 480 eV, dipole correction) relaxed up to 6 Å on each side of the interface, and the same atoms of each slab alone, for up to three pairs of endings. The values are those of the pair with the highest work of separation less the cost of its two cuts, which is the potential's less what the bare slabs gain in DFT. Band edges are those of the unstrained bulk crystals in HSE06, plus any spin–orbit shift from r²SCAN in VASP, lined up by the atoms' potentials in each slab's middle, and followed to the interface along any field there.", "check_against_measurements": {"summary": "The barriers were compared with published measurements on 249 pairs, whatever face was measured and with a pair's two barriers related by its measured gap, and were 0.45 eV off for electrons and 0.53 for holes (root mean square), with the largest misses on wide gaps. Their differences between two substrates under one metal beat predicting none, though for electrons only narrowly without the gaps of over 5 eV, but those between two metals on one substrate didn't: they were 0.44 eV off against 0.38, though 70% of those measured at 0.2 eV or more had the right sign. The works were compared with those of 62 pairs, mostly from liquid drops on ceramics or glass and then raised by 28% (the median by which the solid metals' calculated surface energies exceed their liquids' measured surface tensions), and were 0.76 J/m² too high on average, most of all on nitrides, SiC and diamond, and their differences were worse than predicting none (1.04 against 0.54 J/m²). The dipole is unchecked. Where two metals' barriers were calculated to differ by 0.65 eV or more, the measured difference was typically a third of that, so a ranking of metals is the calculation's, and may not hold in real contacts. The 25 electron barriers that were calculated at 0.6 eV or less, with 1.5 eV or more for holes, were 0.5 eV too low on average. About a fifth of the library was added after this comparison: most of its magnets, ordered alloys and semimetals, every crystal of over 24 atoms, and those with Pr, Nd or a noble gas. Eleven electron barriers with those metals, seven of them Cr's, were then 0.77 eV off, or 0.43 without Cr on BN, which was 2.2 eV too low. Three more were stopped unfinished.", "properties": {"electron barrier": {"bar": "missed, with an error in a change of substrate of 0.63 eV, against a bar of 0.40 and 1.31 for predicting no change", "least_change_taken_as_resolved": "0.65 eV"}, "hole barrier": {"bar": "missed, with an error in a change of substrate of 0.80 eV, against a bar of 0.40 and 1.71 for predicting no change", "least_change_taken_as_resolved": "0.8 eV"}}, "failed": {"a barrier's change between two metals on one substrate": "an error of 0.44 eV, against a bar of 0.40 and 0.38 for predicting no change", "work of separation": "an error in a change of 1.04 J/m², against a bar of 0.45 and 0.54 for predicting no change"}}, "known_limit": "Against measurements of liquid metals on crystals with a gap, this method's works of separation did worse than predicting no change. They are those of ideal, clean faces, and can be many times the measured ones, above all on diamond, SiC and nitrides.", "warnings": ["Nothing tests how far the two crystals would react in time, or whether this interface could be grown. Other faces, endings or oxygen contents can give very different values."], "substrate": {"formula": "Mg3BN3", "space_group": "P6_3/mmc", "lattice_lengths_A": [3.521, 3.521, 15.99], "face": "(10-10)", "cells_in_the_ending": 1, "outer_planes_before_relaxing": "Mg₂N, Mg₂B₂N₄ at 1.0 Å, Mg₂N at 2.0 Å", "on_the_relaxed_bare_face": "each element's outermost atom lies at a depth of 0.0 Å for Mg, 0.0 Å for N and 0.9 Å for B", "hse06_gap_eV": 2.58, "r2scan_rvv10_gap_without_spin_orbit_coupling_eV": 1.81, "spin_orbit_coupling_included": false, "bare_ionisation_energy_eV": 4.62, "bare_electron_affinity_eV": 2.04}, "film": {"formula": "PtSi", "space_group": "Pnma", "lattice_lengths_A": [5.611, 3.606, 5.932], "face": "(101)", "cells_in_the_ending": 1, "outer_planes_before_relaxing": "Pt₂Si, Si at 0.9 Å, Si at 1.7 Å, Pt₂Si at 2.5 Å", "on_the_relaxed_bare_face": "each element's outermost atom lies at a depth of 0.0 Å for Si and 0.2 Å for Pt", "note": "The lattice lengths are the unstrained crystal's, and the bare levels the strained film's.", "bare_work_function_eV": 5.15}, "fit": "2 cells of PtSi(101) on 1 of Mg₃BN₃(10-10), with [010] along [1-210], in 56.3 Å² and 132 atoms; the film is strained by −2.1% and −2.4% in the plane and +2.1% along its normal", "values": {"electron_barrier_eV": 1.2, "hole_barrier_eV": 1.38, "work_of_separation_J_per_m2": 1.64, "shortest_distance_across_A": 1.87, "interface_dipole_eV": 1.91}, "standard_errors": {}, "definitions": {"electron_barrier_eV": "The substrate's conduction edge less the Fermi level.", "hole_barrier_eV": "The Fermi level less the substrate's valence edge.", "work_of_separation_J_per_m2": "The energy to part the interface into two relaxed slabs, with the film still strained.", "shortest_distance_across_A": "The shortest distance between an atom of the substrate and one of the film.", "interface_dipole_eV": "How far joining raises the film's levels against the substrate's, from where a common vacuum level puts them."}, "search": ["the learned potential PET-MAD, with D3's dispersion, relaxed 32 placings, and has a work of separation of 1.72 J/m² for this one", "Mg₃BN₃ ends, before relaxing and in one cell of its face, in Mg₂N, Mg₂B₂N₄ at 1.0 Å, Mg₂N at 2.0 Å", "PtSi ends, before relaxing and in one cell of its face, in Pt₂Si, Si at 0.9 Å, Si at 1.7 Å, Pt₂Si at 2.5 Å"], "other_endings": [], "bonding": "shortest distance across 1.87 Å (Si–N, the film's atom first); contacts within 1.17 times their covalent radii and 0.7 Å of both atoms' shortest: Si–N 1.8 per nm² at 1.87 Å, Pt–Mg 8.9 per nm² at 2.75–3.18 Å, Si–Mg 3.6 per nm² at 2.85–2.86 Å", "structure": {"cell_A": [[3.521, 0.0, 0.0], [0.0, 15.99, 0.0], [0.0, 0.0, 43.2]], "symbols": "Mg Mg N Mg Mg B B N N N N Mg Mg N Mg Mg N Mg Mg B B N N N N Mg Mg N Mg Mg N Mg Mg B B N N N N Mg Mg N Mg Mg N Mg Mg B B N N N N Mg Mg N Mg Mg N Mg Mg B B N N N N Mg Mg N Mg Mg N Mg Mg B B N N N N Mg Mg N Pt Pt Si Si Si Si Pt Pt Pt Pt Si Si Si Si Pt Pt Pt Pt Si Si Si Si Pt Pt Pt Pt Si Si Si Si Pt Pt Pt Pt Si Si Si Si Pt Pt Pt Pt Si Si Si Si Pt Pt", "substrate_atoms": 84, "positions_from_the_learned_potential_A": [[3.52, 2.03, 6.69], [3.52, 5.97, 6.7], [3.52, 4.0, 6.69], [1.76, 11.98, 7.77], [1.76, 3.99, 7.62], [1.76, 15.87, 7.56], [1.76, 8.13, 7.55], [1.76, 14.56, 7.7], [1.76, 1.24, 7.48], [1.76, 6.77, 7.48], [1.76, 9.44, 7.7], [0.0, 14.05, 8.63], [3.52, 9.93, 8.64], [3.52, 11.99, 8.61], [1.76, 1.94, 9.59], [1.76, 6.05, 9.59], [1.76, 4.0, 9.64], [0.0, 11.99, 10.67], [3.52, 4.0, 10.65], [3.52, 15.98, 10.65], [3.52, 8.0, 10.66], [0.0, 14.64, 10.68], [0.0, 1.33, 10.63], [0.0, 6.66, 10.63], [0.0, 9.34, 10.69], [1.76, 14.03, 11.67], [1.76, 9.96, 11.67], [1.76, 11.99, 11.67], [0.0, 1.96, 12.68], [0.0, 6.03, 12.68], [0.0, 4.0, 12.68], [1.76, 11.99, 13.7], [1.76, 4.0, 13.7], [1.76, 0.0, 13.7], [1.76, 8.0, 13.7], [1.76, 14.65, 13.7], [1.76, 1.34, 13.7], [1.76, 6.66, 13.7], [1.76, 9.33, 13.7], [3.52, 14.03, 14.71], [3.52, 9.96, 14.71], [3.52, 11.99, 14.71], [1.76, 1.96, 15.73], [1.76, 6.03, 15.73], [1.76, 4.0, 15.73], [3.52, 11.99, 16.75], [3.52, 4.0, 16.75], [3.52, 0.0, 16.75], [3.52, 8.0, 16.75], [3.52, 14.65, 16.75], [3.52, 1.34, 16.75], [3.52, 6.66, 16.75], [3.52, 9.33, 16.75], [1.76, 14.03, 17.76], [1.76, 9.96, 17.76], [1.76, 11.99, 17.76], [3.51, 1.97, 18.82], [3.51, 6.01, 18.76], [3.51, 3.99, 18.82], [1.76, 11.92, 19.78], [1.75, 3.95, 19.88], [1.75, 0.07, 19.87], [1.75, 8.02, 19.71], [1.76, 14.72, 19.78], [1.75, 1.41, 19.94], [1.75, 6.69, 19.67], [1.76, 9.36, 19.76], [3.52, 14.0, 20.74], [3.52, 9.93, 20.78], [3.52, 11.97, 20.79], [1.74, 2.1, 22.04], [1.75, 6.17, 21.7], [1.75, 4.12, 21.97], [3.5, 11.94, 22.79], [3.51, 4.51, 23.0], [3.5, 15.85, 22.89], [3.5, 8.02, 22.76], [3.51, 14.53, 22.77], [3.5, 1.22, 22.99], [3.51, 6.7, 22.6], [3.51, 9.37, 22.77], [1.75, 13.98, 23.94], [1.74, 9.86, 23.83], [1.74, 11.93, 23.95], [3.48, 3.0, 36.38], [1.73, 7.02, 36.35], [1.72, 1.4, 36.51], [1.73, 4.71, 35.77], [3.49, 6.78, 34.84], [3.49, 2.11, 34.23], [3.48, 4.5, 33.9], [1.73, 0.54, 33.89], [3.49, 6.85, 32.35], [1.72, 2.85, 32.31], [1.73, 5.22, 32.14], [1.73, 0.55, 31.48], [3.49, 2.55, 30.67], [3.49, 5.85, 30.0], [3.48, 0.23, 29.84], [1.73, 4.26, 29.84], [3.49, 2.59, 28.32], [1.72, 6.45, 28.18], [1.73, 1.03, 27.92], [1.73, 4.13, 27.26], [3.49, 6.15, 26.32], [3.5, 1.52, 24.83], [3.49, 3.8, 25.7], [1.73, 0.05, 25.77], [3.48, 10.99, 36.38], [1.73, 15.01, 36.35], [1.72, 9.39, 36.51], [1.73, 12.7, 35.77], [3.49, 14.77, 34.84], [3.49, 10.1, 34.23], [3.48, 12.49, 33.9], [1.73, 8.53, 33.89], [3.49, 14.84, 32.35], [1.72, 10.85, 32.31], [1.73, 13.22, 32.14], [1.73, 8.54, 31.48], [3.49, 10.54, 30.67], [3.49, 13.86, 30.0], [3.48, 8.21, 29.82], [1.73, 12.24, 29.76], [3.49, 10.58, 28.24], [1.72, 14.59, 28.21], [1.73, 8.9, 28.07], [1.72, 12.3, 27.25], [3.49, 14.38, 26.41], [3.5, 9.54, 26.03], [3.48, 12.0, 25.68], [1.73, 7.98, 25.89]], "relaxed_positions_A": [[3.52, 2.03, 6.69], [3.52, 5.97, 6.7], [3.52, 4.0, 6.69], [1.76, 11.98, 7.77], [1.76, 3.99, 7.62], [1.76, 15.87, 7.56], [1.76, 8.13, 7.55], [1.76, 14.56, 7.7], [1.76, 1.24, 7.48], [1.76, 6.77, 7.48], [1.76, 9.44, 7.7], [0.0, 14.05, 8.63], [3.52, 9.93, 8.64], [3.52, 11.99, 8.61], [1.76, 1.94, 9.59], [1.76, 6.05, 9.59], [1.76, 4.0, 9.64], [0.0, 11.99, 10.67], [3.52, 4.0, 10.65], [3.52, 15.98, 10.65], [3.52, 8.0, 10.66], [0.0, 14.64, 10.68], [0.0, 1.33, 10.63], [0.0, 6.66, 10.63], [0.0, 9.34, 10.69], [1.76, 14.03, 11.67], [1.76, 9.96, 11.67], [1.76, 11.99, 11.67], [0.0, 1.96, 12.68], [0.0, 6.03, 12.68], [0.0, 4.0, 12.68], [1.76, 11.99, 13.7], [1.76, 4.0, 13.7], [1.76, 0.0, 13.7], [1.76, 8.0, 13.7], [1.76, 14.65, 13.7], [1.76, 1.34, 13.7], [1.76, 6.66, 13.7], [1.76, 9.33, 13.7], [3.52, 14.03, 14.71], [3.52, 9.96, 14.71], [3.52, 11.99, 14.71], [1.76, 1.96, 15.73], [1.76, 6.03, 15.73], [1.76, 4.0, 15.73], [3.52, 11.99, 16.75], [3.52, 4.0, 16.75], [3.52, 0.0, 16.75], [3.52, 8.0, 16.75], [3.52, 14.65, 16.75], [3.52, 1.34, 16.75], [3.52, 6.66, 16.75], [3.52, 9.33, 16.75], [1.76, 14.03, 17.76], [1.76, 9.96, 17.76], [1.76, 11.99, 17.76], [3.52, 1.96, 18.82], [3.52, 6.02, 18.76], [3.52, 3.99, 18.82], [1.76, 11.93, 19.79], [1.76, 3.95, 19.89], [1.76, 0.07, 19.87], [1.76, 8.03, 19.72], [1.76, 14.72, 19.78], [1.76, 1.41, 19.94], [1.76, 6.7, 19.68], [1.76, 9.37, 19.77], [3.52, 14.03, 20.75], [3.52, 9.93, 20.78], [3.52, 11.98, 20.8], [1.75, 2.09, 22.05], [1.76, 6.16, 21.71], [1.76, 4.11, 21.98], [3.52, 11.96, 22.81], [3.52, 4.49, 23.04], [3.52, 15.84, 22.88], [3.52, 8.02, 22.74], [3.52, 14.52, 22.8], [3.51, 1.21, 22.99], [3.52, 6.71, 22.61], [3.51, 9.38, 22.77], [1.76, 13.98, 23.97], [1.75, 9.87, 23.81], [1.75, 11.93, 23.96], [3.5, 2.97, 36.44], [1.74, 6.99, 36.41], [1.74, 1.37, 36.56], [1.74, 4.68, 35.82], [3.5, 6.75, 34.9], [3.5, 2.08, 34.29], [3.5, 4.47, 33.96], [1.74, 0.51, 33.95], [3.5, 6.82, 32.41], [1.73, 2.83, 32.36], [1.74, 5.2, 32.2], [1.74, 0.52, 31.54], [3.5, 2.52, 30.73], [3.5, 5.82, 30.05], [3.5, 0.21, 29.9], [1.74, 4.22, 29.89], [3.5, 2.52, 28.36], [1.74, 6.46, 28.23], [1.74, 1.0, 27.93], [1.74, 4.1, 27.3], [3.5, 6.12, 26.39], [3.51, 1.54, 24.83], [3.5, 3.79, 25.74], [1.75, 0.1, 25.75], [3.5, 10.96, 36.44], [1.74, 14.99, 36.41], [1.74, 9.37, 36.56], [1.74, 12.68, 35.82], [3.5, 14.75, 34.9], [3.5, 10.08, 34.29], [3.5, 12.47, 33.96], [1.74, 8.51, 33.95], [3.5, 14.82, 32.41], [1.73, 10.82, 32.36], [1.74, 13.19, 32.2], [1.74, 8.52, 31.54], [3.5, 10.52, 30.73], [3.5, 13.83, 30.04], [3.5, 8.17, 29.88], [1.74, 12.21, 29.8], [3.51, 10.53, 28.28], [1.74, 14.59, 28.23], [1.74, 8.86, 28.1], [1.74, 12.3, 27.31], [3.5, 14.38, 26.44], [3.51, 9.54, 26.03], [3.5, 11.99, 25.74], [1.75, 7.99, 25.87]], "largest_force_eV_per_A": 0.072}, "run_times": ["structure search with the learned potential PET-MAD and D3 (132 atoms): 513 s on 16 vCPUs (AMD EPYC).", "r²SCAN+rVV10 potentials and edges of a bulk crystal in our DFT code (14 atoms): 5 s on 16 vCPUs (AMD EPYC).", "HSE06 band edges of a bulk crystal in our DFT code (14 atoms): 7 s on 16 vCPUs (AMD EPYC).", "r²SCAN+rVV10 relaxation of a slab in our DFT code, 3 runs (48 to 132 atoms): 57 to 513 s each on 16 vCPUs (AMD EPYC).", "r²SCAN+rVV10 single point of a slab in our DFT code, 3 runs (48 to 132 atoms): 40 to 195 s each on 16 vCPUs (AMD EPYC, Intel Xeon)."]}